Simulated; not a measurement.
{"reaction": "In(CH3)3 + SiH2I2 → In(CH3)2I + SiH2ICH3", "what": "Exchange of ligands in the gas: CH3 on In changes places with I on the Si of SiH2I2.", "about": "One reaction of two uncharged molecules in the gas. The first is a precursor for atomic layer or chemical vapour deposition, a fragment of one or the product of its earlier exchanges, and the other a co-reactant, etchant, by-product or radical that it may meet. Such reactions run where doses overlap, and are only analogues of those on a surface. The reaction was listed by rule, so the same pair may react faster in another way, and its molecules may never have been made. Each is taken as a monomer, though some, such as BH3 and many of Al's, dimerise. Formulas show which atoms are joined, and no multiple bonds.", "method": {"program": "PySCF 2.15.1, in Gaussian basis sets with density fitting. Elements beyond Kr have scalar-relativistic core potentials, and lighter ones no relativity.", "search": "The learned potential OrbMol-v2 searched each molecule's shapes, conformers and spins. It sought the path from random guesses with the bonds half made, and by drawing the free molecules together, and followed each saddle down on both sides. Isomers of one complex are taken to interconvert freely.", "structures": "The lowest few forms of each molecule and the lowest path's saddles were relaxed in ωB97X-D3(BJ), in def2-TZVP with def2-SVP on C and H. So were that path's intermediates, and the reactants' complex and the deepest one where the potential binds them by over 34 kJ/mol, in one whole spin. That functional also gave the harmonic vibrations (by finite differences), the dipoles, the Mayer bond orders and the Hirshfeld charges, whose free atoms are spherical, spin-restricted Hartree–Fock ones.", "energies": "Single points on those structures in def2-TZVPD, with no counterpoise correction. ωB97M-V is the main method, and each molecule has the spin that is lowest in it. Open shells are unrestricted, and so is a singlet saddle, pair's complex or molecule with a partly filled d shell, where ωB97X-D3(BJ) finds that lower. Those states were tested for stability only in that functional, from which the others start. The d⁰ molecules of Cr, Ru and Os were tested too, unless a doubt says otherwise, but are taken as open shells only where all four functionals prefer that by 8 kJ/mol or more, since exact exchange favours it. Other singlet molecules are restricted and untested. r²SCAN has no exact exchange, and usually puts barriers too low. Spin–orbit coupling is left out, but for the levels of free O, OH and halogen atoms, which are from separate first-order PBE0 runs in our DFT code.", "CCSD(T)": "On restricted Hartree–Fock orbitals with a frozen core, in def2-TZVPP, plus MP2's change on going to def2-QZVPP. It isn't extrapolated to a complete basis. Transition metals' outer s and p shells, and the d shells of Ga to Br and In to I, are correlated in these valence bases with no counterpoise correction, which overbinds their saddles and complexes (by up to 26 kJ/mol, or 39%, in a few tests in MP2).", "thermal_terms": "Ideal gases at 1 bar, of rigid rotors with unscaled harmonic vibrations, each in one conformer. The entropy of modes under about 100 cm⁻¹ is damped by Grimme's formula. All the methods share these terms.", "rates": "Transition-state theory from the free reactants over each saddle, with Eckart's tunnelling. That is in series with their meeting, as hard spheres 5 Å across, and with the products' parting, by detailed balance with such a meeting (or for a single product, with its falling apart at kT/h). They're forward rates, in the limit of high pressure, with any complex in a steady state. An error of 10 kJ/mol changes one eightfold at 300 °C. The shared entropies' error can be tenfold too, and isn't in the spread."}, "known_errors": ["Against measurements on small molecules, ωB97M-V missed three of our five marks. Its reaction enthalpies are off by 7 kJ/mol on average (8%) in 27 cases with no transition metal, which passed, and by 20 (24%) in 14 with one, which missed. Its 16 rates of abstraction are off threefold on average, which passed. Its 12 other rates are off twentyfold, and their changes between like cases by 106%, which missed. The worst are its only two of transition metals: Ti(NMe2)4 with NH3 is ten million times too slow, for no known reason, and Fe(CO)4 with H2, which changes spin, 20,000 times too fast. Its 20 activation energies are off by 7 kJ/mol (42%), which missed. In that order CCSD(T), which lacks that Ti case, is off by 6%, 16%, elevenfold, eightfold and 21%. Four more cases have no calculated rate. Nearly all the rates are of silanes and germanes, and none is of Mo, W, Ru, Rh or Ir, nor of an exchange between centres, a silylation, an addition to an oxo or a transfer of O.", "In 47 random cases with a rate, most of them small, a separate search from other random starts gave one over ten times higher in 1 (2%), by 300,000 times, and over ten times lower in 2.", "DFT refines only the potential's lowest saddle for a stage, unless that fails. "], "molecules": {"In(CH3)3": {"spin": "singlet", "reacting_bonds": ["In–C 2.15 Å, order 1.03"], "charges_e": ["In +0.60"], "dipole_D": 0.01, "symmetry_number": 6}, "SiH2I2": {"spin": "singlet", "reacting_bonds": ["Si–I 2.41 Å, order 1.18"], "charges_e": ["Si +0.24"], "dipole_D": 0.84, "symmetry_number": 2}, "In(CH3)2I": {"spin": "singlet", "reacting_bonds": ["In–I 2.66 Å, order 0.98"], "charges_e": ["In +0.56"], "dipole_D": 3.48, "symmetry_number": 2}, "SiH2ICH3": {"spin": "singlet", "reacting_bonds": ["Si–C 1.86 Å, order 1.13"], "charges_e": ["Si +0.30"], "dipole_D": 1.96, "symmetry_number": 1}}, "reaction_enthalpy_at_298_K_kJ_mol": {"ωB97M-V": -114.2, "PW6B95-D3(BJ)": -114.6, "PBE0-D3(BJ)": -114.5, "r²SCAN-D4": -117.6, "CCSD(T)": -113.2, "range": "4.4 kJ/mol, 4% of their mean size", "signs": "agree"}, "of_which_zero_point_kJ_mol": 5.6, "reaction_entropy_at_298_K_J_mol_K": -6.7, "ωB97M-V_reaction_free_energy_at_1_bar_kJ_mol": {"100 °C": -112.1, "200 °C": -111.8, "300 °C": -111.6, "400 °C": -111.4}, "paths": [{"whole_spin": "singlet", "tries": 128, "path": "The lowest found. A lower one may exist.", "stages": [{"saddle_between": "the reactants' complex and the products' complex, by descents in DFT", "imaginary_mode_cm-1": "152i", "enthalpy_over_the_free_reactants_at_298_K_kJ_mol": {"ωB97M-V": 64.3, "PW6B95-D3(BJ)": 56.9, "PBE0-D3(BJ)": 54.4, "r²SCAN-D4": 57.0, "CCSD(T)": 57.1, "range": "9.9 kJ/mol, 17% of their mean size", "signs": "agree"}, "of_which_zero_point_kJ_mol": 7.9, "entropy_at_298_K_J_mol_K": -195.1, "parting": ["In–C 2.40 Å, order 0.42", "Si–I 2.52 Å, order 0.89"], "forming": ["In–I 2.83 Å, order 0.46", "Si–C 2.19 Å, order 0.68"], "charge_on_the_first_reactants_atoms_e": 0.14, "structure_Å": "In 0.00 0.00 0.00; C -1.97 -0.13 0.78; H -2.14 0.69 1.48; H -2.71 -0.06 -0.03; H -2.13 -1.09 1.31; C 1.16 0.64 2.00; H 2.13 0.59 2.53; H 0.84 -0.42 2.08; H 0.46 1.22 2.63; C 1.34 -1.06 -1.27; H 2.01 -1.68 -0.66; H 0.79 -1.71 -1.96; H 1.95 -0.35 -1.85; I 0.27 2.71 -0.75; Si 2.22 2.04 0.70; H 3.02 0.91 0.18; H 2.26 2.83 1.94; I 3.78 3.73 -0.48"}], "lowest_complexes_found": [{"what": "the products' complex", "enthalpy_over_the_free_reactants_at_298_K_kJ_mol": {"ωB97M-V": -148.9, "PW6B95-D3(BJ)": -150.4, "PBE0-D3(BJ)": -149.9, "r²SCAN-D4": -147.3, "range": "3.1 kJ/mol, 2% of their mean size", "signs": "agree"}, "entropy_at_298_K_J_mol_K": -171.1, "parting": ["In–C 4.10 Å, order 0.00", "Si–I 3.95 Å, order 0.03"], "forming": ["In–I 2.69 Å, order 0.88", "Si–C 1.85 Å, order 1.15"], "other_bonds_between_the_two": ["In–I 3.02 Å, order 0.32"], "charge_on_the_first_reactants_atoms_e": 0.05}]}], "rates": {"°C": [100, 200, 300, 400], "log10_rate_constant_cm3_per_molecule_and_s": {"ωB97M-V": [-25.6, -23.5, -22.2, -21.2], "PW6B95-D3(BJ)": [-24.6, -22.7, -21.5, -20.6], "PBE0-D3(BJ)": [-24.2, -22.4, -21.2, -20.4], "r²SCAN-D4": [-24.6, -22.7, -21.5, -20.6], "CCSD(T)": [-24.6, -22.7, -21.5, -20.6], "range": [1.4, 1.1, 1.0, 0.8]}, "ωB97M-V_log10_chance_per_collision": [-16.0, -13.9, -12.6, -11.6], "ωB97M-V_limited_at_300_°C_by": "a saddle", "ωB97M-V_tunnelling_factor_at_the_highest_saddle": [1.0, 1.0, 1.0, 1.0]}, "run_times": ["search over shapes, conformers and spins, with the learned potential OrbMol-v2, 4 runs (5 to 13 atoms): 13 to 22 s each on 4 vCPUs (AMD EPYC).", "ωB97X-D3(BJ) relaxations and vibrations, and single points in four functionals, in PySCF, 3 runs (5 to 13 atoms): 118 to 356 s each on 4 vCPUs (AMD EPYC).", "ωB97X-D3(BJ) relaxations and vibrations, and single points in four functionals, in PySCF (10 atoms): 208 s on 8 vCPUs (AMD EPYC).", "search for a reaction's path, with the learned potential OrbMol-v2, 2 runs (18 atoms): 228 to 483 s each on 16 vCPUs (AMD EPYC, Intel Xeon).", "ωB97X-D3(BJ) saddle search and vibrations, and single points in four functionals, in PySCF (18 atoms): 3,035 s on 8 vCPUs (AMD EPYC).", "ωB97X-D3(BJ) relaxation of a complex, its vibrations, and single points in four functionals, in PySCF (18 atoms): 1,668 s on 8 vCPUs (AMD EPYC).", "CCSD(T) in a triple-zeta basis, and MP2 in that and a quadruple-zeta one, in PySCF (18 atoms): 7,939 s on 32 vCPUs (AMD EPYC).", "CCSD(T) in a triple-zeta basis, and MP2 in that and a quadruple-zeta one, in PySCF, 3 runs (5 to 13 atoms): 122 to 517 s each on 8 vCPUs (AMD EPYC).", "CCSD(T) in a triple-zeta basis, and MP2 in that and a quadruple-zeta one, in PySCF (10 atoms): 431 s on 16 vCPUs (Intel Xeon)."]}